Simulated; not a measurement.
{"formula": "BaMoON2", "space_group": "C222_1", "property": "effective masses", "method": {"name": "r²SCAN without spin–orbit coupling or phonons, as the bare bands' conductivity masses, averaged over each edge's carriers at 300 K", "program": "The DFT code and BoltzTraP2 26.3.1", "known_error": "In our tests against HSE06 with spin–orbit coupling, r²SCAN's mean masses were 8% off for the electrons of 12 semiconductors and 13% off for the holes of nine, which were mostly too light."}, "notes": ["A carrier's mass is the harmonic mean over directions.", "The distance to the next band is the least at one k-point, among the states within 0.1 eV of the edge.", "A density-of-states mass gives the effective density of states at 300 K, and can lie under the conductivity mass where a band isn't parabolic.", "The remaining notes are on the crystal's structure and ground state.", "The gap in r²SCAN is typically 20 to 30% too narrow, by our tests."], "values": {"electron_mass_mₑ": 0.99, "electron_masses_by_direction_mₑ": {"along b": 0.48, "along a": 1.7, "along c": 2.7}, "electron_density_of_states_mass_mₑ": 1.4, "effective_density_of_conduction_states_at_300_K_per_cm3": 4.2e+19, "conduction_bottom_at": "Γ", "distance_to_the_next_conduction_band_eV": 0.0, "hole_mass_mₑ": 2.0, "hole_masses_by_direction_mₑ": {"along b": 1.5, "along a": 2.0, "along c": 2.9}, "hole_density_of_states_mass_mₑ": 1.7, "effective_density_of_valence_states_at_300_K_per_cm3": 5.4e+19, "valence_top_at": "Γ", "distance_to_the_next_valence_band_eV": 0.0}, "structure": {"cell": {"a": 5.992, "b": 10.04, "c": 14.326}, "sites": [["Ba", "4b", 0, 0.0014, 0.25], ["Ba", "8c", 0.0352, 0.3357, 0.396], ["Mo", "4a", 0.9272, 0, 0], ["Mo", "8c", 0.0476, 0.3251, 0.6452], ["O", "4b", 0, 0.5289, 0.25], ["O", "8c", 0.228, 0.2495, 0.7445], ["N", "8c", 0.0059, 0.1667, 0.581], ["N", "8c", 0.2416, 0.4214, 0.9179], ["N", "8c", 0.2457, 0.0904, 0.0817]], "relaxed_in": "r²SCAN", "starting_structure": "a guess, made by putting other elements into another crystal's structure, and relaxing or resizing it with learned potentials"}, "ground_state": {"method": "r²SCAN", "program": "dft", "energy_above_hull_meV_per_atom": 0, "magnetic_order": "none"}, "run_times": {"this_property": ["r²SCAN single point with band energies, 6 runs (30 atoms, 24 k-points): from 24 s (bands at 32 k-points) to 1.8 min (bands at 320 k-points) on 16 vCPUs (AMD EPYC), summing to 6.2 min.", "BoltzTraP2, band interpolation and Boltzmann transport (30 atoms, 9 bands, 340 irreducible k-points): 17 s on 4 vCPUs (AMD EPYC).", "Together these used 1.7 vCPU-hours."]}}